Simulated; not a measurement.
{"material": "Pm-3m NdHg(100) on I4₁/amd ThCl₄(001)", "family": "metals on semiconductors and insulators", "design": {"substrate": "ThCl4", "film": "NdHg", "fit": 1}, "method": "One abrupt interface between two stoichiometric slabs in vacuum, at 0 K, with the film strained to the substrate. Indices are on the axes of each space group's standard setting. Each crystal was relaxed beforehand in r²SCAN+rVV10 in VASP. The learned potential PET-MAD ranked its faces and endings, and with D3 chose the arrangement, and but for magnetic metals and some other magnets set the film's thinning and inner displacements and each slab's far face, which DFT holds as they are. r²SCAN+rVV10 in our DFT code (PAW, 480 eV, dipole correction) relaxed up to 6 Å on each side of the interface, and the same atoms of each slab alone, for up to three pairs of endings. The values are those of the pair with the highest work of separation less the cost of its two cuts, which is the potential's less what the bare slabs gain in DFT. Band edges are those of the unstrained bulk crystals in HSE06, plus any spin–orbit shift from r²SCAN in VASP, lined up by the atoms' potentials in each slab's middle, and followed to the interface along any field there.", "check_against_measurements": {"summary": "The barriers were compared with published measurements on 249 pairs, whatever face was measured and with a pair's two barriers related by its measured gap, and were 0.45 eV off for electrons and 0.53 for holes (root mean square), with the largest misses on wide gaps. Their differences between two substrates under one metal beat predicting none, though for electrons only narrowly without the gaps of over 5 eV, but those between two metals on one substrate didn't: they were 0.44 eV off against 0.38, though 70% of those measured at 0.2 eV or more had the right sign. The works were compared with those of 62 pairs, mostly from liquid drops on ceramics or glass and then raised by 28% (the median by which the solid metals' calculated surface energies exceed their liquids' measured surface tensions), and were 0.76 J/m² too high on average, most of all on nitrides, SiC and diamond, and their differences were worse than predicting none (1.04 against 0.54 J/m²). The dipole is unchecked. Where two metals' barriers were calculated to differ by 0.65 eV or more, the measured difference was typically a third of that, so a ranking of metals is the calculation's, and may not hold in real contacts. The 25 electron barriers that were calculated at 0.6 eV or less, with 1.5 eV or more for holes, were 0.5 eV too low on average. About a fifth of the library was added after this comparison: most of its magnets, ordered alloys and semimetals, every crystal of over 24 atoms, and those with Pr, Nd or a noble gas. Eleven electron barriers with those metals, seven of them Cr's, were then 0.77 eV off, or 0.43 without Cr on BN, which was 2.2 eV too low. Three more were stopped unfinished.", "properties": {"electron barrier": {"bar": "missed, with an error in a change of substrate of 0.63 eV, against a bar of 0.40 and 1.31 for predicting no change", "least_change_taken_as_resolved": "0.65 eV"}, "hole barrier": {"bar": "missed, with an error in a change of substrate of 0.80 eV, against a bar of 0.40 and 1.71 for predicting no change", "least_change_taken_as_resolved": "0.8 eV"}}, "failed": {"a barrier's change between two metals on one substrate": "an error of 0.44 eV, against a bar of 0.40 and 0.38 for predicting no change", "work of separation": "an error in a change of 1.04 J/m², against a bar of 0.45 and 0.54 for predicting no change"}}, "known_limit": "Against measurements of liquid metals on crystals with a gap, this method's works of separation did worse than predicting no change. They are those of ideal, clean faces, and can be many times the measured ones, above all on diamond, SiC and nitrides.", "warnings": ["The 4f electrons of Nd are held in the core, as for a trivalent atom, by pslibrary's PAW files with an added f projector that was set by agreement with VASP.", "Nothing tests how far the two crystals would react in time, or whether this interface could be grown. Other faces, endings or oxygen contents can give very different values."], "caution": "Some of these results are doubtful; see the notes after them.", "substrate": {"formula": "ThCl4", "space_group": "I4_1/amd", "lattice_lengths_A": [8.504, 8.504, 7.486], "face": "(001)", "cells_in_the_ending": 1, "outer_planes_before_relaxing": "Cl₂, Th at 0.6 Å, Cl₂ at 1.1 Å, Cl₂ at 1.9 Å", "on_the_relaxed_bare_face": "each element's outermost atom lies at a depth of 0.0 Å for Cl and 0.9 Å for Th", "hse06_gap_eV": 5.08, "r2scan_rvv10_gap_without_spin_orbit_coupling_eV": 4.2, "spin_orbit_coupling_included": true, "bare_ionisation_energy_eV": 8.44, "bare_electron_affinity_eV": 3.36}, "film": {"formula": "NdHg", "space_group": "Pm-3m", "lattice_lengths_A": [3.8, 3.8, 3.8], "face": "(100)", "cells_in_the_ending": 1, "outer_planes_before_relaxing": "Nd, Hg at 1.9 Å", "on_the_relaxed_bare_face": "each element's outermost atom lies at a depth of 0.0 Å for Nd and 1.6 Å for Hg", "note": "The lattice lengths are the unstrained crystal's, and the bare levels the strained film's.", "bare_work_function_eV": 3.19}, "fit": "5 cells of NdHg(100) on 1 of ThCl₄(001), with [02-1] along [010], in 72.3 Å² and 90 atoms; the film is strained by +0.1% and +0.1% in the plane and −0.1% along its normal", "values": {"electron_barrier_eV": 0.42, "hole_barrier_eV": 4.66, "work_of_separation_J_per_m2": 0.97, "shortest_distance_across_A": 2.82, "interface_dipole_eV": -0.59}, "standard_errors": {}, "definitions": {"electron_barrier_eV": "The substrate's conduction edge less the Fermi level.", "hole_barrier_eV": "The Fermi level less the substrate's valence edge.", "work_of_separation_J_per_m2": "The energy to part the interface into two relaxed slabs, with the film still strained.", "shortest_distance_across_A": "The shortest distance between an atom of the substrate and one of the film.", "interface_dipole_eV": "How far joining raises the film's levels against the substrate's, from where a common vacuum level puts them."}, "search": ["the learned potential PET-MAD, with D3's dispersion, relaxed 32 placings of 2 pairs of endings, and has a work of separation of 1.24 J/m² for this one", "ThCl₄ ends, before relaxing and in one cell of its face, in Cl₂, Th at 0.6 Å, Cl₂ at 1.1 Å, Cl₂ at 1.9 Å", "NdHg ends, before relaxing and in one cell of its face, in Nd, Hg at 1.9 Å", "the potential has no spin, and was given La in place of Nd"], "other_endings": ["in the same DFT with NdHg ending in Hg, Nd at 1.9 Å, which ranks 0.72 J/m² behind: electron barrier 1.04 eV, hole barrier 4.04 eV, dipole −0.15 eV and work of separation 0.37 J/m², with a bare work function of 4.25 eV for NdHg and Nd–Cl nearest across (its joined cell's furthest atom, of Hg, moved 0.72 Å)"], "bonding": "shortest distance across 2.82 Å (Nd–Cl, the film's atom first); contacts within 1.17 times their covalent radii and 0.7 Å of both atoms' shortest: Nd–Cl 16.6 per nm² at 2.82–3.43 Å", "structure": {"cell_A": [[8.504, 0.0, 0.0], [0.0, 8.504, 0.0], [0.0, 0.0, 48.0]], "symbols": "Cl Cl Th Cl Cl Cl Cl Th Cl Cl Cl Cl Th Cl Cl Cl Cl Th Cl Cl Cl Cl Th Cl Cl Cl Cl Th Cl Cl Cl Cl Th Cl Cl Cl Cl Th Cl Cl Cl Cl Th Cl Cl Cl Cl Th Cl Cl Hg Nd Hg Nd Hg Nd Hg Nd Hg Nd Hg Nd Hg Nd Hg Nd Hg Nd Hg Nd Hg Nd Hg Nd Hg Nd Hg Nd Hg Nd Hg Nd Hg Nd Hg Nd Hg Nd Hg Nd", "substrate_atoms": 50, "positions_from_the_learned_potential_A": [[0.0, 6.86, 7.35], [8.5, 1.63, 7.35], [8.5, 4.25, 8.31], [6.02, 4.25, 7.69], [2.48, 4.26, 7.7], [2.67, 0.0, 9.08], [5.84, 8.49, 9.08], [0.0, 8.5, 9.69], [8.5, 5.9, 10.52], [0.0, 2.59, 10.52], [4.26, 2.68, 10.93], [4.24, 5.82, 10.93], [4.25, 8.5, 11.52], [1.61, 8.5, 12.13], [6.9, 0.0, 12.13], [6.92, 4.25, 12.84], [1.59, 4.25, 12.84], [4.25, 4.25, 13.41], [4.25, 1.59, 13.98], [4.25, 6.92, 13.98], [0.0, 6.92, 14.71], [0.0, 1.59, 14.71], [0.0, 4.25, 15.28], [5.84, 4.25, 15.86], [2.66, 4.25, 15.86], [2.66, 0.0, 16.58], [5.84, 0.0, 16.58], [0.0, 0.0, 17.15], [0.0, 5.84, 17.73], [0.0, 2.66, 17.73], [4.25, 2.66, 18.45], [4.25, 5.84, 18.45], [4.25, 0.0, 19.03], [1.59, 0.0, 19.6], [6.92, 0.0, 19.6], [6.91, 4.24, 20.25], [1.57, 4.2, 20.26], [4.24, 4.26, 20.78], [4.36, 1.65, 21.53], [4.17, 6.9, 21.55], [0.05, 6.83, 22.09], [0.01, 1.52, 22.08], [8.46, 4.16, 22.51], [5.84, 4.41, 23.41], [2.57, 4.25, 23.43], [2.76, 1.07, 24.44], [6.07, 8.04, 24.93], [0.31, 8.36, 24.4], [0.11, 5.6, 25.19], [7.99, 2.52, 25.1], [3.09, 5.59, 40.65], [3.94, 8.14, 38.81], [3.09, 5.6, 36.82], [3.93, 8.15, 34.8], [3.08, 5.6, 32.9], [3.86, 8.18, 30.72], [3.5, 5.38, 28.55], [3.67, 8.11, 26.73], [4.79, 2.19, 40.65], [5.64, 4.74, 38.81], [4.79, 2.2, 36.82], [5.63, 4.75, 34.8], [4.78, 2.19, 32.9], [5.67, 4.54, 30.87], [4.48, 2.4, 28.42], [6.03, 4.74, 26.53], [8.19, 3.89, 40.65], [0.54, 6.44, 38.81], [8.19, 3.9, 36.82], [0.53, 6.45, 34.8], [8.19, 3.9, 32.9], [0.52, 6.52, 30.89], [8.22, 3.78, 28.8], [0.76, 6.74, 27.79], [1.38, 0.49, 40.65], [2.24, 3.04, 38.81], [1.39, 0.5, 36.82], [2.23, 3.05, 34.8], [1.38, 0.49, 32.9], [2.27, 3.22, 30.86], [1.54, 1.08, 28.67], [2.07, 3.34, 26.38], [6.49, 7.29, 40.65], [7.34, 1.34, 38.81], [6.49, 7.3, 36.82], [7.33, 1.34, 34.8], [6.48, 7.3, 32.9], [7.32, 1.27, 30.91], [6.22, 6.94, 28.9], [7.1, 0.97, 27.41]], "relaxed_positions_A": [[0.0, 6.86, 7.35], [8.5, 1.63, 7.35], [8.5, 4.25, 8.31], [6.02, 4.25, 7.69], [2.48, 4.26, 7.7], [2.67, 0.0, 9.08], [5.84, 8.49, 9.08], [0.0, 8.5, 9.69], [8.5, 5.9, 10.52], [0.0, 2.59, 10.52], [4.26, 2.68, 10.93], [4.24, 5.82, 10.93], [4.25, 8.5, 11.52], [1.61, 8.5, 12.13], [6.9, 0.0, 12.13], [6.92, 4.25, 12.84], [1.59, 4.25, 12.84], [4.25, 4.25, 13.41], [4.25, 1.59, 13.98], [4.25, 6.92, 13.98], [0.0, 6.92, 14.71], [0.0, 1.59, 14.71], [0.0, 4.25, 15.28], [5.84, 4.25, 15.86], [2.66, 4.25, 15.86], [2.66, 0.0, 16.58], [5.84, 0.0, 16.58], [0.0, 0.0, 17.15], [0.0, 5.84, 17.73], [0.0, 2.66, 17.73], [4.25, 2.66, 18.45], [4.25, 5.84, 18.45], [4.25, 0.0, 19.03], [1.59, 0.0, 19.6], [6.92, 0.0, 19.6], [6.84, 4.17, 20.29], [1.58, 4.19, 20.27], [4.19, 4.27, 20.9], [4.32, 1.61, 21.5], [4.19, 6.94, 21.53], [0.01, 6.78, 22.01], [0.15, 1.54, 22.04], [8.42, 4.15, 22.63], [5.74, 4.35, 23.44], [2.57, 4.39, 23.43], [2.79, 1.19, 24.47], [6.08, 8.26, 24.75], [0.41, 8.3, 24.39], [-0.03, 5.57, 25.12], [8.11, 2.5, 25.05], [3.11, 5.53, 40.27], [3.96, 8.08, 38.43], [3.11, 5.54, 36.44], [3.96, 8.09, 34.42], [3.11, 5.54, 32.52], [3.88, 8.14, 30.52], [3.52, 5.47, 28.41], [3.79, 8.17, 26.65], [4.81, 2.13, 40.27], [5.66, 4.68, 38.43], [4.81, 2.14, 36.44], [5.66, 4.69, 34.42], [4.81, 2.14, 32.52], [5.67, 4.56, 30.67], [4.5, 2.43, 28.3], [6.1, 4.7, 26.76], [8.21, 3.83, 40.27], [0.56, 6.38, 38.43], [8.21, 3.84, 36.44], [0.55, 6.39, 34.42], [8.21, 3.84, 32.52], [0.57, 6.36, 30.76], [8.31, 3.73, 28.8], [0.78, 6.75, 27.55], [1.41, 0.43, 40.27], [2.26, 2.98, 38.43], [1.41, 0.44, 36.44], [2.26, 2.99, 34.42], [1.4, 0.44, 32.52], [2.33, 3.12, 30.67], [1.55, 0.98, 28.56], [2.08, 3.31, 26.52], [6.51, 7.23, 40.27], [7.36, 1.28, 38.43], [6.51, 7.25, 36.44], [7.36, 1.29, 34.42], [6.51, 7.24, 32.52], [7.34, 1.26, 30.73], [6.29, 7.04, 28.82], [7.1, 1.01, 27.26]], "largest_force_eV_per_A": 0.046}, "notes_on_the_results": {"warnings": ["The joined cell has rearranged, moving an atom of Cl in ThCl₄ by 1.3 Å, and another search could end elsewhere."]}, "run_times": ["structure search with the learned potential PET-MAD and D3 (90 atoms): 114 s on 16 vCPUs (Intel Xeon).", "r²SCAN+rVV10 potentials and edges of a bulk crystal in our DFT code (10 atoms): 5 s on 16 vCPUs (AMD EPYC).", "HSE06 band edges of a bulk crystal in our DFT code (10 atoms): 11 s on 16 vCPUs (AMD EPYC).", "r²SCAN+rVV10 relaxation of a slab in our DFT code, 3 runs (50 to 90 atoms): 28 to 740 s each on 16 vCPUs (AMD EPYC, Intel Xeon).", "r²SCAN+rVV10 single point of a slab in our DFT code, 3 runs (50 to 90 atoms): 42 to 513 s each on 16 vCPUs (Intel Xeon).", "r²SCAN+rVV10 relaxation of a slab in our DFT code, 2 runs (40 atoms): 222 to 271 s each on 16 vCPUs (Intel Xeon).", "r²SCAN+rVV10 single point of a slab in our DFT code, 2 runs (40 atoms): 140 to 238 s each on 16 vCPUs (AMD EPYC)."]}